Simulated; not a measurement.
{"formula": "La2Te4SO14", "space_group": "P-1", "property": "orbital make-up of the electronic states", "method": {"name": "r²SCAN, with Löwdin's projections of the states", "program": "our DFT code", "known_error": "In our tests on 61 crystals, our DFT code and VASP agreed within 0.05 eV on a centre and 1 point on a share nine times in ten, but another choice of orbitals often changes a share by 10 to 60% of itself, and typically moves a centre by 0.1 eV, or by 0.3 for an early metal's d and 0.7 for a metal's p."}, "notes": ["Our DFT code projects the states on free atoms' orbitals, made orthogonal by Löwdin's method, and our own script averages over energy, so counts and shares are approximate.", "A shell's centre is the mean energy of the middle 80% of its filled states, over all its element's atoms, and its marks are the means around their 10% and 90% points. Its count includes its share of the bonds, so a formally empty shell has one too.", "What a shell has below the lowest energy that is counted, as in the 2s bands of N, O and F, is left out, so its count can be short.", "Energies are from the valence-band top, and states are counted down to −12 eV, or −17 for Te 5s. A shell may have gaps between its marks, so its centre is a mean and needn't be a level. Weight in a distant band can pull a mark far out, and the centre too.", "The shares of the highest filled and the lowest empty state are means over any states that are degenerate with them. Those within 0.3 eV can differ, since a flatter band nearby can outweigh that state.", "The rest of the states lies in shells that aren't named, such as most elements' outer s, or in no orbital, as between the atoms. Most metals' empty p shells aren't projected on, so their neighbours' counts and shares take in part of that weight.", "The d shell of La is wide enough to take in part of the neighbours' states, so its weight in the filled states can be too high.", "The f shell of La is empty in the free atom, so its count is mixed in from other states, and its weight in the filled states depends much on the projection.", "r²SCAN puts the empty f levels of La too low, so their share of the lowest empty states can be too high.", "These states are calculated without spin–orbit coupling, which would split Te 5p.", "The remaining notes are on the crystal's structure and ground state.", "The gap in r²SCAN is typically 20 to 30% too narrow, by our tests."], "structure": {"cell": {"a": 7.059, "b": 9.604, "c": 10.232, "alpha": 89.78, "beta": 72.3, "gamma": 86.13}, "sites": [["La", "2i", 0.1376, 0.205, 0.4166], ["La", "2i", 0.2804, 0.9616, 0.7168], ["Te", "2i", 0.1324, 0.2468, 0.0397], ["Te", "2i", 0.2465, 0.8869, 0.2171], ["Te", "2i", 0.4273, 0.6443, 0.8706], ["Te", "2i", 0.4481, 0.6944, 0.4503], ["S", "2i", 0.0286, 0.4554, 0.7271], ["O", "2i", 0.0079, 0.9147, 0.3625], ["O", "2i", 0.0811, 0.6408, 0.1698], ["O", "2i", 0.0806, 0.1219, 0.1872], ["O", "2i", 0.0828, 0.3949, 0.5861], ["O", "2i", 0.1017, 0.4139, 0.2686], ["O", "2i", 0.2005, 0.1139, 0.9017], ["O", "2i", 0.2138, 0.7844, 0.5624], ["O", "2i", 0.2156, 0.7806, 0.9088], ["O", "2i", 0.2143, 0.4891, 0.7552], ["O", "2i", 0.3804, 0.726, 0.2835], ["O", "2i", 0.378, 0.0117, 0.2928], ["O", "2i", 0.3973, 0.1553, 0.5499], ["O", "2i", 0.4211, 0.2467, 0.0445], ["O", "2i", 0.4705, 0.2961, 0.3097]], "relaxed_in": "r²SCAN", "starting_structure": "a guess, made by putting other elements into another crystal's structure, and relaxing or resizing it with learned potentials"}, "values": {"filled_shells": {"La 5d": {"electrons_per_atom": 1.1, "centre_eV": -3.03, "lower_mark_eV": -6.2, "upper_mark_eV": -1.1}, "La 4f": {"electrons_per_atom": 0.2, "centre_eV": -1.99, "lower_mark_eV": -5.0, "upper_mark_eV": -0.6}, "Te 5s": {"electrons_per_atom": 1.4, "centre_eV": -7.93, "lower_mark_eV": -10.5, "upper_mark_eV": -1.0}, "Te 5p": {"electrons_per_atom": 1.9, "centre_eV": -3.97, "lower_mark_eV": -6.4, "upper_mark_eV": -1.1}, "S 3p": {"electrons_per_atom": 1.2, "centre_eV": -6.01, "lower_mark_eV": -6.4, "upper_mark_eV": -3.6}, "O 2p": {"electrons_per_atom": 4.9, "centre_eV": -2.41, "lower_mark_eV": -5.9, "upper_mark_eV": -0.6}}, "shares_within_0.3_eV_of_the_valence_band_top_percent": {"O 2p": 85, "Te 5s": 6, "Te 5p": 6, "La 5d": 1, "the rest": 2}, "shares_within_0.3_eV_of_the_conduction_band_bottom_percent": {"Te 5p": 60, "O 2p": 15, "La 5d": 5, "La 4f": 3, "Te 5s": 1, "the rest": 16}, "shares_of_the_highest_filled_state_percent": {"O 2p": 76, "Te 5s": 11, "Te 5p": 10, "La 5d": 1, "La 4f": 1, "the rest": 2}, "shares_of_the_lowest_empty_state_percent": {"Te 5p": 61, "O 2p": 14, "La 5d": 6, "La 4f": 2, "S 3p": 1, "the rest": 16}}, "ground_state": {"method": "r²SCAN", "program": "our DFT code", "energy_above_hull_meV_per_atom": 0, "magnetic_order": "none"}, "run_times": {"this_property": ["Our DFT code, r²SCAN single point with density of states (42 atoms, 36 k-points, 324-point k-mesh for the density of states): 3.7 min on 16 vCPUs (AMD EPYC)."]}}